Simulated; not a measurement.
{"formula": "CaMoO3(SeO3)", "space_group": "P-1", "property": "elastic stiffness", "method": {"name": "r²SCAN, from the stresses under strains of about 1% with the atoms relaxed, at 0 K", "program": "dft", "known_error": "In our tests of r²SCAN on semiconductors and insulators without moments, the bulk modulus was typically 6% from the measured one (167 crystals), and the shear modulus 4%, mostly too high (57)."}, "notes": ["The constants are the independent ones, in Voigt's notation, with x along a and y in the plane of a and b.", "The first three moduli are a polycrystal's, as Hill's means of Reuss's and Voigt's bounds, and they give the sound speeds and the Debye temperature. The hydrostatic bulk modulus is a single crystal's, in the limit of zero pressure. The minimum conductivity is Cahill's estimate of what vibrations alone would carry in the same solid fully disordered, at high temperature, and isn't the crystal's.", "An elastically stable crystal can still have unstable vibrations.", "The remaining notes are on the crystal's structure and ground state.", "The gap in r²SCAN is typically 20 to 30% too narrow, by our tests."], "values": {"bulk_modulus_GPa": 71.5, "shear_modulus_GPa": 39.5, "young_modulus_GPa": 100, "poisson_ratio": 0.27, "elastically_stable": true, "elastic_constants_GPa": {"C11": 112, "C12": 49.5, "C13": 37.0, "C22": 245, "C23": 35.0, "C33": 96.4, "C44": 31.5, "C55": 31.5, "C66": 42.6, "C14": 1.0, "C15": 5.0, "C16": -4.6, "C24": 4.4, "C25": -1.7, "C26": 0.7, "C34": 3.8, "C35": -11.5, "C36": 2.6, "C45": 2.1, "C46": 4.6, "C56": 3.3}, "density_g_per_cm3": 4.33, "hydrostatic_bulk_modulus_GPa": 65.7, "bulk_modulus_bounds_GPa": [65.7, 77.4], "shear_modulus_bounds_GPa": [35.8, 43.2], "universal_anisotropy_index": 1.2, "bulk_over_shear_modulus": 1.81, "young_moduli_along_x_y_z_GPa": [88.6, 218, 76.3], "linear_compressibilities_along_x_y_z_per_TPa": [5.37, 1.91, 7.95], "longitudinal_sound_speed_km_per_s": 5.36, "transverse_sound_speed_km_per_s": 3.02, "mean_sound_speed_km_per_s": 3.36, "debye_temperature_K": 423, "minimum_lattice_thermal_conductivity_W_per_m_K": 1.1}, "structure": {"cell": {"a": 6.659, "b": 7.121, "c": 10.443, "alpha": 80.35, "beta": 77.92, "gamma": 89.06}, "sites": [["Ca", "2i", 0.1551, 0.2126, 0.1616], ["Ca", "2i", 0.2549, 0.359, 0.4905], ["Mo", "2i", 0.324, 0.0394, 0.8016], ["Mo", "2i", 0.3358, 0.536, 0.8024], ["Se", "2i", 0.1347, 0.6913, 0.2122], ["Se", "2i", 0.2194, 0.8581, 0.5203], ["O", "2i", -0.0001, 0.8962, 0.1954], ["O", "2i", 0.0095, 0.4778, 0.8304], ["O", "2i", 0.025, 0.1841, 0.394], ["O", "2i", 0.0814, 0.6218, 0.3791], ["O", "2i", 0.2174, 0.7814, 0.8283], ["O", "2i", 0.2792, 0.072, 0.9641], ["O", "2i", 0.3024, 0.0335, 0.5959], ["O", "2i", 0.3262, 0.4357, 0.9637], ["O", "2i", 0.3401, 0.6527, 0.5809], ["O", "2i", 0.3578, 0.3116, 0.7232], ["O", "2i", 0.4061, 0.3854, 0.2494], ["O", "2i", 0.4192, 0.0152, 0.2292]], "relaxed_in": "r²SCAN", "starting_structure": "a guess, made by putting other elements into another crystal's structure, and relaxing or resizing it with learned potentials"}, "ground_state": {"method": "r²SCAN", "program": "dft", "energy_above_hull_meV_per_atom": 0, "magnetic_order": "none"}, "run_times": {"this_property": ["r²SCAN relaxation in a fixed cell for the elastic constants, 13 runs (36 atoms, 50 k-points): from 49 s (4 steps) to 2.5 min (7 steps) on 16 vCPUs (Intel Xeon), summing to 20 min."]}}